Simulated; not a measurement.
{"material": "F-43m InAs(110) on I-42m Cu₂ZnGeS₄(110)", "family": "junctions of semiconductors and insulators", "design": {"substrate": "Cu2ZnGeS4", "film": "InAs", "fit": 1}, "method": "One abrupt interface between two stoichiometric slabs in vacuum, at 0 K, with the film strained to the substrate. Indices are on the axes of each space group's standard setting. Each crystal was relaxed beforehand in r²SCAN+rVV10 in VASP. The learned potential PET-MAD ranked its faces and endings, and with D3 chose the arrangement, and but for magnetic metals and some other magnets set the film's thinning and inner displacements and each slab's far face, which DFT holds as they are. r²SCAN+rVV10 in our DFT code (PAW, 480 eV, dipole correction) relaxed up to 6 Å on each side of the interface, and the same atoms of each slab alone, for up to three pairs of endings. The values are those of the pair with the highest work of separation less the cost of its two cuts, which is the potential's less what the bare slabs gain in DFT. Band edges are those of the unstrained bulk crystals in HSE06, plus any spin–orbit shift from r²SCAN in VASP, lined up by the atoms' potentials in each slab's middle, and followed to the interface along any field there.", "check_against_measurements": {"summary": "The valence offsets were compared with published measurements on 103 pairs, whatever face was measured, and the conduction offsets on 40, many of them derived from measured gaps. They were 0.91 and 0.93 eV off (root mean square). Half of the valence offsets were within 0.38 eV, but 19 missed by over 1 eV, and the worst by 3.9 eV. Sorted afterwards, those with a face that is said to be made neutral by a partly filled plane, or with a warning of a field, did no better than predicting no change, and those with a gap of over 6 eV were about 1.2 eV off. The work and the dipole are unchecked. About a fifth of the library was added after this comparison: most of its magnets, ordered alloys and semimetals, every crystal of over 24 atoms, and those with Pr, Nd or a noble gas.", "properties": {"valence offset": {"bar": "missed, with a mean error in a change of 0.92 eV, against a bar of 0.35 and 1.76 for predicting no change", "least_change_taken_as_resolved": "0.95 eV"}, "conduction offset": {"bar": "missed, with a mean error in a change of 0.70 eV, against a bar of 0.35 and 1.42 for predicting no change", "least_change_taken_as_resolved": "0.95 eV"}}}, "known_limit": "Our DFT code often warns that a k-mesh, which is shifted off Γ, lacks the crystal's symmetry. For 107 bulk crystals with that warning, the HSE06 gaps were within 0.1 eV of VASP's. Its effect on the slabs is untested.", "warnings": ["Nothing tests how far the two crystals would react in time, or whether this interface could be grown. Other faces, endings or oxygen contents can give very different values."], "caution": "Some of these results are doubtful; see the notes after them.", "substrate": {"formula": "Cu2ZnGeS4", "space_group": "I-42m", "lattice_lengths_A": [5.262, 5.262, 10.58], "face": "(110)", "cells_in_the_ending": 1, "outer_planes_before_relaxing": "CuS, ZnGeS₂ at 1.9 Å (the cut goes through a plane of Cu₂S₂, and leaves it partly filled, with CuS)", "on_the_relaxed_bare_face": "each element's outermost atom lies at a depth of 0.0 Å for S, 0.7 Å for Cu, 1.9 Å for Ge and 2.5 Å for Zn", "hse06_gap_eV": 1.66, "r2scan_rvv10_gap_without_spin_orbit_coupling_eV": 0.8, "spin_orbit_coupling_included": true, "bare_ionisation_energy_eV": 6.16, "bare_electron_affinity_eV": 4.49}, "film": {"formula": "InAs", "space_group": "F-43m", "lattice_lengths_A": [6.088, 6.088, 6.088], "face": "(110)", "cells_in_the_ending": 1, "outer_planes_before_relaxing": "InAs, InAs at 2.2 Å", "on_the_relaxed_bare_face": "each element's outermost atom lies at a depth of 0.0 Å for As and 0.7 Å for In", "note": "The lattice lengths are the unstrained crystal's, and the bare levels the strained film's.", "hse06_gap_eV": 0.29, "r2scan_rvv10_gap_without_spin_orbit_coupling_eV": 0.12, "spin_orbit_coupling_included": true, "bare_ionisation_energy_eV": 5.12, "bare_electron_affinity_eV": 4.83}, "fit": "3 cells of InAs(110) on 2 of Cu₂ZnGeS₄(110), with [1-1-2] along [1-10], in 78.7 Å² and 162 atoms; the film is strained by +0.3% and −0.2% in the plane and +0.0% along its normal", "values": {"valence_offset_eV": 0.81, "conduction_offset_eV": -0.56, "work_of_separation_J_per_m2": 0.79, "shortest_distance_across_A": 2.28, "interface_dipole_eV": -0.22, "alignment": "straddling (type I), with the lower conduction edge in InAs and the higher valence edge in InAs"}, "standard_errors": {}, "definitions": {"valence_offset_eV": "The film's valence edge less the substrate's.", "conduction_offset_eV": "The film's conduction edge less the substrate's.", "work_of_separation_J_per_m2": "The energy to part the interface into two relaxed slabs, with the film still strained.", "shortest_distance_across_A": "The shortest distance between an atom of the substrate and one of the film.", "interface_dipole_eV": "How far joining raises the film's levels against the substrate's, from where a common vacuum level puts them."}, "search": ["the learned potential PET-MAD, with D3's dispersion, relaxed 32 placings, and has a work of separation of 0.79 J/m² for this one", "Cu₂ZnGeS₄ ends, before relaxing and in one cell of its face, in CuS, ZnGeS₂ at 1.9 Å (the cut goes through a plane of Cu₂S₂, and leaves it partly filled, with CuS)", "InAs ends, before relaxing and in one cell of its face, in InAs, InAs at 2.2 Å"], "other_endings": [], "bonding": "shortest distance across 2.28 Å (As–Cu, the film's atom first); contacts within 1.17 times their covalent radii and 0.7 Å of both atoms' shortest: As–Cu 2.5 per nm² at 2.28–2.30 Å, In–S 2.5 per nm² at 2.60–2.66 Å", "structure": {"cell_A": [[4.282, 6.087, 0.0], [-8.654, 6.087, 0.0], [0.0, 0.0, 60.48]], "symbols": "Cu S Zn Ge S S S Cu Cu S Zn Ge S S S Cu Cu S Zn Ge S S S Cu Cu S Zn Ge S S S Cu Cu S Zn Ge S S S Cu Cu S Zn Ge S S S Cu Cu S Zn Ge S S S Cu Cu S Zn Ge S S S Cu Cu S Zn Ge S S S Cu Cu S Zn Ge S S S Cu Cu S Zn Ge S S S Cu Cu S Zn Ge S S S Cu In As In As In As In As In As In As In As In As In As In As In As In As In As In As In As In As In As In As In As In As In As In As In As In As In As In As In As In As In As In As In As In As In As", "substrate_atoms": 96, "positions_from_the_learned_potential_A": [[-0.78, 3.65, 8.01], [-1.23, 5.56, 7.28], [1.93, 3.35, 9.77], [-2.18, 6.0, 9.17], [2.1, 5.49, 9.11], [-0.02, 2.22, 9.37], [-1.11, 5.36, 11.09], [1.1, 5.99, 11.08], [-1.1, 3.1, 11.19], [-5.4, 8.33, 11.26], [-2.19, 6.09, 13.03], [-6.51, 9.13, 13.03], [0.0, 2.34, 13.03], [2.08, 5.29, 13.03], [-5.41, 8.36, 14.84], [-1.09, 3.04, 14.89], [1.05, 6.09, 14.89], [-1.09, 5.31, 14.95], [-6.51, 9.13, 16.75], [-2.19, 6.09, 16.75], [2.14, 5.39, 16.75], [-0.06, 2.25, 16.75], [-1.09, 5.31, 18.56], [1.05, 6.09, 18.61], [-1.09, 3.04, 18.61], [-5.41, 8.36, 18.67], [-2.19, 6.09, 20.47], [-6.51, 9.13, 20.47], [0.0, 2.34, 20.47], [2.08, 5.29, 20.47], [-5.41, 8.36, 22.28], [-1.09, 3.04, 22.33], [1.05, 6.09, 22.33], [-1.09, 5.31, 22.39], [2.11, 3.05, 24.17], [-2.18, 6.08, 24.19], [2.14, 5.39, 24.17], [-0.1, 2.26, 24.25], [-1.11, 5.3, 26.02], [1.0, 6.11, 26.0], [-1.0, 2.95, 26.27], [-5.42, 8.38, 26.05], [-0.14, 0.34, 27.5], [-6.41, 9.14, 27.92], [0.07, 2.47, 28.22], [2.14, 5.33, 27.83], [-5.12, 8.31, 29.5], [-5.66, 6.15, 29.59], [-2.96, 9.74, 8.01], [-7.7, 5.56, 7.28], [-4.54, 3.35, 9.77], [-4.36, 12.09, 9.17], [-4.36, 5.49, 9.11], [-2.21, 8.31, 9.37], [-7.57, 5.36, 11.09], [-5.37, 5.99, 11.08], [-3.29, 9.19, 11.19], [1.07, 8.33, 11.26], [-8.65, 6.09, 13.03], [-4.33, 3.04, 13.03], [-2.18, 8.43, 13.03], [-4.39, 5.29, 13.03], [-3.23, 2.27, 14.84], [-3.28, 9.13, 14.89], [-5.42, 6.09, 14.89], [-7.55, 5.31, 14.95], [-0.05, 9.13, 16.75], [-8.65, 6.09, 16.75], [-4.32, 5.39, 16.75], [-2.25, 8.34, 16.75], [-7.55, 5.31, 18.56], [-5.42, 6.09, 18.61], [-3.28, 9.13, 18.61], [-3.23, 2.27, 18.67], [-8.65, 6.09, 20.47], [-0.05, 9.13, 20.47], [-2.18, 8.43, 20.47], [-4.39, 5.29, 20.47], [-3.23, 2.27, 22.28], [-3.28, 9.13, 22.33], [-5.42, 6.09, 22.33], [-7.55, 5.31, 22.39], [-4.32, 3.04, 24.19], [-0.01, 0.01, 24.16], [-4.32, 5.38, 24.19], [-2.25, 8.34, 24.23], [-7.55, 5.31, 25.96], [-5.41, 6.12, 26.04], [-3.25, 9.07, 26.15], [-3.2, 2.29, 26.1], [-2.44, 6.35, 27.59], [-0.08, 9.09, 27.89], [-2.22, 8.53, 28.1], [-4.44, 5.28, 27.92], [-3.31, 2.34, 29.69], [1.44, 6.31, 29.66], [-4.56, 4.04, 52.47], [-2.4, 5.33, 53.2], [-2.41, 6.64, 50.89], [-4.57, 8.16, 50.78], [-4.55, 3.62, 48.62], [-2.4, 5.16, 48.68], [-2.41, 6.64, 46.5], [-4.56, 8.17, 46.51], [-4.55, 3.6, 44.35], [-2.39, 5.12, 44.35], [-2.41, 6.64, 42.2], [-0.25, 8.17, 42.2], [-4.55, 3.6, 40.05], [-2.39, 5.12, 40.05], [-2.41, 6.64, 37.89], [-4.56, 8.17, 37.89], [-4.55, 3.66, 35.78], [-2.37, 5.16, 35.71], [-2.37, 6.67, 33.51], [-4.58, 8.09, 33.61], [-4.39, 3.78, 31.64], [-2.39, 5.44, 31.18], [-0.25, 4.04, 52.47], [1.91, 5.33, 53.2], [1.9, 6.64, 50.89], [-0.26, 8.16, 50.78], [-0.24, 3.62, 48.62], [1.91, 5.16, 48.68], [1.91, 6.64, 46.5], [-0.25, 8.17, 46.51], [-0.23, 3.6, 44.35], [1.92, 5.12, 44.35], [1.91, 6.64, 42.2], [-0.22, 2.08, 42.2], [-0.23, 3.6, 40.05], [1.92, 5.12, 40.05], [1.91, 6.64, 37.89], [-0.25, 8.17, 37.89], [-0.24, 3.6, 35.76], [1.93, 5.09, 35.8], [1.87, 6.67, 33.71], [-0.24, 8.21, 33.66], [-0.4, 3.97, 31.9], [1.87, 5.17, 31.59], [-4.59, 10.13, 52.47], [-6.72, 5.33, 53.2], [-6.72, 6.64, 50.89], [-0.23, 2.07, 50.78], [-4.58, 9.71, 48.62], [-6.71, 5.16, 48.68], [-6.72, 6.64, 46.5], [-0.22, 2.08, 46.51], [-4.58, 9.69, 44.35], [-6.7, 5.12, 44.35], [-6.72, 6.64, 42.2], [-4.56, 8.17, 42.2], [-4.58, 9.69, 40.05], [-6.7, 5.12, 40.05], [-6.72, 6.64, 37.89], [-0.22, 2.08, 37.89], [-4.57, 9.67, 35.73], [-6.73, 5.14, 35.72], [-6.72, 6.54, 33.46], [-0.22, 2.02, 33.61], [-4.67, 9.75, 31.61], [-6.72, 5.02, 31.29]], "relaxed_positions_A": [[-0.78, 3.65, 8.01], [-1.23, 5.56, 7.28], [1.93, 3.35, 9.77], [-2.18, 6.0, 9.17], [2.1, 5.49, 9.11], [-0.02, 2.22, 9.37], [-1.11, 5.36, 11.09], [1.1, 5.99, 11.08], [-1.1, 3.1, 11.19], [-5.4, 8.33, 11.26], [-2.19, 6.09, 13.03], [-6.51, 9.13, 13.03], [0.0, 2.34, 13.03], [2.08, 5.29, 13.03], [-5.41, 8.36, 14.84], [-1.09, 3.04, 14.89], [1.05, 6.09, 14.89], [-1.09, 5.31, 14.95], [-6.51, 9.13, 16.75], [-2.19, 6.09, 16.75], [2.14, 5.39, 16.75], [-0.06, 2.25, 16.75], [-1.09, 5.31, 18.56], [1.05, 6.09, 18.61], [-1.09, 3.04, 18.61], [-5.41, 8.36, 18.67], [-2.19, 6.09, 20.47], [-6.51, 9.13, 20.47], [0.0, 2.34, 20.47], [2.08, 5.29, 20.47], [-5.41, 8.36, 22.28], [-1.09, 3.04, 22.33], [1.05, 6.09, 22.33], [-1.09, 5.31, 22.39], [2.11, 3.05, 24.17], [-2.18, 6.08, 24.2], [2.13, 5.39, 24.18], [-0.1, 2.27, 24.25], [-1.11, 5.31, 26.05], [1.0, 6.1, 26.02], [-1.01, 2.98, 26.25], [-5.42, 8.38, 26.05], [-0.13, 0.32, 27.55], [-6.4, 9.15, 27.93], [0.08, 2.48, 28.19], [2.14, 5.34, 27.85], [-5.14, 8.31, 29.51], [-5.7, 6.15, 29.58], [-2.96, 9.74, 8.01], [-7.7, 5.56, 7.28], [-4.54, 3.35, 9.77], [-4.36, 12.09, 9.17], [-4.36, 5.49, 9.11], [-2.21, 8.31, 9.37], [-7.57, 5.36, 11.09], [-5.37, 5.99, 11.08], [-3.29, 9.19, 11.19], [1.07, 8.33, 11.26], [-8.65, 6.09, 13.03], [-4.33, 3.04, 13.03], [-2.18, 8.43, 13.03], [-4.39, 5.29, 13.03], [-3.23, 2.27, 14.84], [-3.28, 9.13, 14.89], [-5.42, 6.09, 14.89], [-7.55, 5.31, 14.95], [-0.05, 9.13, 16.75], [-8.65, 6.09, 16.75], [-4.32, 5.39, 16.75], [-2.25, 8.34, 16.75], [-7.55, 5.31, 18.56], [-5.42, 6.09, 18.61], [-3.28, 9.13, 18.61], [-3.23, 2.27, 18.67], [-8.65, 6.09, 20.47], [-0.05, 9.13, 20.47], [-2.18, 8.43, 20.47], [-4.39, 5.29, 20.47], [-3.23, 2.27, 22.28], [-3.28, 9.13, 22.33], [-5.42, 6.09, 22.33], [-7.55, 5.31, 22.39], [-4.32, 3.04, 24.2], [-0.01, 0.01, 24.17], [-4.32, 5.39, 24.19], [-2.25, 8.34, 24.22], [-7.54, 5.31, 25.97], [-5.41, 6.11, 26.05], [-3.26, 9.1, 26.12], [-3.19, 2.28, 26.08], [-2.43, 6.32, 27.7], [-0.07, 9.08, 27.88], [-2.23, 8.54, 28.06], [-4.46, 5.28, 27.92], [-3.33, 2.33, 29.7], [1.48, 6.33, 29.7], [-4.56, 4.03, 52.49], [-2.4, 5.32, 53.22], [-2.41, 6.63, 50.91], [-4.57, 8.15, 50.8], [-4.55, 3.61, 48.64], [-2.39, 5.14, 48.7], [-2.4, 6.63, 46.52], [-4.56, 8.15, 46.52], [-4.54, 3.59, 44.37], [-2.39, 5.11, 44.37], [-2.4, 6.63, 42.22], [-0.25, 8.15, 42.22], [-4.54, 3.59, 40.06], [-2.39, 5.11, 40.06], [-2.4, 6.63, 37.91], [-4.56, 8.15, 37.91], [-4.54, 3.65, 35.8], [-2.37, 5.16, 35.71], [-2.36, 6.66, 33.5], [-4.58, 8.08, 33.63], [-4.39, 3.8, 31.65], [-2.38, 5.45, 31.16], [-0.24, 4.03, 52.49], [1.91, 5.32, 53.22], [1.9, 6.63, 50.91], [-0.26, 8.15, 50.8], [-0.24, 3.61, 48.64], [1.92, 5.14, 48.7], [1.91, 6.63, 46.52], [-0.25, 8.15, 46.52], [-0.23, 3.59, 44.37], [1.92, 5.11, 44.37], [1.91, 6.63, 42.22], [-0.22, 2.07, 42.22], [-0.23, 3.59, 40.06], [1.92, 5.11, 40.06], [1.91, 6.63, 37.91], [-0.25, 8.15, 37.91], [-0.24, 3.58, 35.77], [1.92, 5.08, 35.81], [1.86, 6.66, 33.73], [-0.23, 8.22, 33.66], [-0.42, 3.94, 31.89], [1.85, 5.15, 31.62], [-4.59, 10.12, 52.49], [-6.71, 5.32, 53.22], [-6.72, 6.63, 50.91], [-0.23, 2.06, 50.8], [-4.58, 9.7, 48.64], [-6.71, 5.14, 48.7], [-6.72, 6.63, 46.52], [-0.22, 2.07, 46.52], [-4.57, 9.68, 44.37], [-6.7, 5.11, 44.37], [-6.72, 6.63, 42.22], [-4.56, 8.15, 42.22], [-4.57, 9.68, 40.06], [-6.7, 5.11, 40.06], [-6.72, 6.63, 37.91], [-0.22, 2.07, 37.91], [-4.57, 9.66, 35.76], [-6.72, 5.14, 35.73], [-6.71, 6.54, 33.47], [-0.22, 2.01, 33.62], [-4.68, 9.75, 31.63], [-6.73, 5.02, 31.29]], "largest_force_eV_per_A": 0.044}, "notes_on_the_results": {"warnings": ["Cu₂ZnGeS₄'s bare levels, and so the dipole, are those of its partly filled plane, and may be far from a real surface's. So may the line-up, where the crystals hardly bond.", "r²SCAN all but closes InAs's gap, so its edges are less sure."]}, "run_times": ["structure search with the learned potential PET-MAD and D3 (162 atoms): 330 s on 16 vCPUs (AMD EPYC).", "r²SCAN+rVV10 potentials and edges of a bulk crystal in our DFT code, 2 runs (2 to 8 atoms): 4 to 7 s each on 16 vCPUs (AMD EPYC).", "HSE06 band edges of a bulk crystal in our DFT code, 2 runs (2 to 8 atoms): 6 to 18 s each on 16 vCPUs (AMD EPYC).", "r²SCAN+rVV10 relaxation of a slab in our DFT code, 3 runs (66 to 162 atoms): 70 to 385 s each on 16 vCPUs (AMD EPYC, Intel Xeon).", "r²SCAN+rVV10 single point of a slab in our DFT code, 3 runs (66 to 162 atoms): 64 to 421 s each on 16 vCPUs (AMD EPYC, Intel Xeon)."]}